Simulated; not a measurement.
{"material": "P6₃/mcm Zr₅Si₃(0001) on P-3m1 Ge₂As₂Te₅(0001)", "family": "metals on semiconductors and insulators", "design": {"substrate": "Ge2As2Te5", "film": "Zr5Si3", "fit": 1}, "method": "One abrupt interface between two stoichiometric slabs in vacuum, at 0 K, with the film strained to the substrate. Indices are on the axes of each space group's standard setting. Each crystal was relaxed beforehand in r²SCAN+rVV10 in VASP. The learned potential PET-MAD ranked its faces and endings, and with D3 chose the arrangement, and but for magnetic metals and some other magnets set the film's thinning and inner displacements and each slab's far face, which DFT holds as they are. r²SCAN+rVV10 in our DFT code (PAW, 480 eV, dipole correction) relaxed up to 6 Å on each side of the interface, and the same atoms of each slab alone, for up to three pairs of endings. The values are those of the pair with the highest work of separation less the cost of its two cuts, which is the potential's less what the bare slabs gain in DFT. Band edges are those of the unstrained bulk crystals in HSE06, plus any spin–orbit shift from r²SCAN in VASP, lined up by the atoms' potentials in each slab's middle, and followed to the interface along any field there.", "check_against_measurements": {"summary": "The barriers were compared with published measurements on 249 pairs, whatever face was measured and with a pair's two barriers related by its measured gap, and were 0.45 eV off for electrons and 0.53 for holes (root mean square), with the largest misses on wide gaps. Their differences between two substrates under one metal beat predicting none, though for electrons only narrowly without the gaps of over 5 eV, but those between two metals on one substrate didn't: they were 0.44 eV off against 0.38, though 70% of those measured at 0.2 eV or more had the right sign. The works were compared with those of 62 pairs, mostly from liquid drops on ceramics or glass and then raised by 28% (the median by which the solid metals' calculated surface energies exceed their liquids' measured surface tensions), and were 0.76 J/m² too high on average, most of all on nitrides, SiC and diamond, and their differences were worse than predicting none (1.04 against 0.54 J/m²). The dipole is unchecked. Where two metals' barriers were calculated to differ by 0.65 eV or more, the measured difference was typically a third of that, so a ranking of metals is the calculation's, and may not hold in real contacts. The 25 electron barriers that were calculated at 0.6 eV or less, with 1.5 eV or more for holes, were 0.5 eV too low on average. About a fifth of the library was added after this comparison: most of its magnets, ordered alloys and semimetals, every crystal of over 24 atoms, and those with Pr, Nd or a noble gas. Eleven electron barriers with those metals, seven of them Cr's, were then 0.77 eV off, or 0.43 without Cr on BN, which was 2.2 eV too low. Three more were stopped unfinished.", "properties": {"electron barrier": {"bar": "missed, with an error in a change of substrate of 0.63 eV, against a bar of 0.40 and 1.31 for predicting no change", "least_change_taken_as_resolved": "0.65 eV"}, "hole barrier": {"bar": "missed, with an error in a change of substrate of 0.80 eV, against a bar of 0.40 and 1.71 for predicting no change", "least_change_taken_as_resolved": "0.8 eV"}}, "failed": {"a barrier's change between two metals on one substrate": "an error of 0.44 eV, against a bar of 0.40 and 0.38 for predicting no change", "work of separation": "an error in a change of 1.04 J/m², against a bar of 0.45 and 0.54 for predicting no change"}}, "known_limit": "Against measurements of liquid metals on crystals with a gap, this method's works of separation did worse than predicting no change. They are those of ideal, clean faces, and can be many times the measured ones, above all on diamond, SiC and nitrides.", "warnings": ["Spin–orbit coupling may close or invert Ge₂As₂Te₅'s gap, which these edges don't allow for, so they may be out by a few tenths of an eV.", "Nothing tests how far the two crystals would react in time, or whether this interface could be grown. Other faces, endings or oxygen contents can give very different values."], "caution": "Some of these results are doubtful; see the notes after them.", "substrate": {"formula": "Ge2As2Te5", "space_group": "P-3m1", "lattice_lengths_A": [4.111, 4.111, 16.885], "face": "(0001)", "cells_in_the_ending": 1, "outer_planes_before_relaxing": "Te, As at 1.5 Å", "on_the_relaxed_bare_face": "each element's outermost atom lies at a depth of 0.0 Å for Te, 1.5 Å for As and 5.1 Å for Ge", "hse06_gap_eV": 0.45, "r2scan_rvv10_gap_without_spin_orbit_coupling_eV": 0.33, "spin_orbit_coupling_included": true, "bare_ionisation_energy_eV": 4.76, "bare_electron_affinity_eV": 4.31}, "film": {"formula": "Zr5Si3", "space_group": "P6_3/mcm", "lattice_lengths_A": [7.985, 7.985, 5.552], "face": "(0001)", "cells_in_the_ending": 1, "outer_planes_before_relaxing": "Zr₂, Zr₃Si₃ at 1.4 Å, Zr₂ at 2.8 Å", "on_the_relaxed_bare_face": "each element's outermost atom lies at a depth of 0.0 Å for Zr and 1.2 Å for Si", "note": "The lattice lengths are the unstrained crystal's, and the bare levels the strained film's.", "bare_work_function_eV": 2.99}, "fit": "1 cell of Zr₅Si₃(0001) on 4 of Ge₂As₂Te₅(0001), with [2-1-10] along [11-20], in 58.5 Å² and 112 atoms; the film is strained by +3.0% and +3.0% in the plane and −1.6% along its normal", "values": {"electron_barrier_eV": 0.44, "hole_barrier_eV": 0.01, "work_of_separation_J_per_m2": 2.59, "shortest_distance_across_A": 2.79, "interface_dipole_eV": -1.76}, "standard_errors": {"electron_barrier_eV": 0.2, "hole_barrier_eV": 0.2, "interface_dipole_eV": 0.2}, "definitions": {"electron_barrier_eV": "The substrate's conduction edge less the Fermi level.", "hole_barrier_eV": "The Fermi level less the substrate's valence edge.", "work_of_separation_J_per_m2": "The energy to part the interface into two relaxed slabs, with the film still strained.", "shortest_distance_across_A": "The shortest distance between an atom of the substrate and one of the film.", "interface_dipole_eV": "How far joining raises the film's levels against the substrate's, from where a common vacuum level puts them.", "standard_errors": "Rough allowances for tied endings, a field in a slab, charge in r²SCAN's bands or a semimetal's gap on the k-mesh. They aren't statistical, and leave out the method's own error."}, "search": ["the learned potential PET-MAD, with D3's dispersion, relaxed 32 placings of 3 pairs of endings, and has a work of separation of 2.66 J/m² for this one", "Ge₂As₂Te₅ ends, before relaxing and in one cell of its face, in Te, As at 1.5 Å", "Zr₅Si₃ ends, before relaxing and in one cell of its face, in Zr₂, Zr₃Si₃ at 1.4 Å, Zr₂ at 2.8 Å"], "other_endings": ["in the same DFT with Zr₅Si₃ ending in Zr, Zr₃Si₃ at 1.4 Å, Zr₂ at 2.8 Å (the cut goes through a plane of Zr₂, and leaves it partly filled, with Zr), which ranks 0.46 J/m² behind: electron barrier 0.28 eV, hole barrier 0.17 eV, dipole −1.41 eV and work of separation 2.16 J/m², with a bare work function of 3.19 eV for Zr₅Si₃ and Si–Te nearest across (its joined cell's furthest atom, of As, moved 3.00 Å; less sure, for a rearranged joined cell and the start of a reaction or of mixing)", "in the same DFT with Zr₅Si₃ ending in Zr₃Si₃, Zr₂ at 1.4 Å, Zr₃Si₃ at 2.8 Å, which ranks 1.44 J/m² behind: electron barrier −0.08 eV, hole barrier 0.53 eV, dipole −0.13 eV and work of separation 1.13 J/m², with a bare work function of 4.10 eV for Zr₅Si₃ and Si–Te nearest across (its joined cell's furthest atom, of Te, moved 0.46 Å; less sure, for charge in r²SCAN's own bands and a negative barrier)"], "bonding": "shortest distance across 2.79 Å (Zr–As, the film's atom first); contacts within 1.17 times their covalent radii and 0.7 Å of both atoms' shortest: Zr–As 1.7 per nm² at 2.79 Å, Zr–Te 18.8 per nm² at 2.81–3.02 Å", "structure": {"cell_A": [[8.222, 0.0, 0.0], [-4.111, 7.12, 0.0], [0.0, 0.0, 60.48]], "symbols": "Te As Te Ge Te Ge Te As Te Te As Te Ge Te Ge Te As Te Te As Te Ge Te Ge Te As Te Te As Te Ge Te Ge Te As Te Te As Te Ge Te Ge Te As Te Te As Te Ge Te Ge Te As Te Te As Te Ge Te Ge Te As Te Te As Te Ge Te Ge Te As Te Zr Zr Zr Si Si Si Zr Zr Zr Zr Zr Si Si Si Zr Zr Zr Zr Zr Si Si Si Zr Zr Zr Zr Zr Si Si Si Zr Zr Zr Zr Zr Si Si Si Zr Zr", "substrate_atoms": 72, "positions_from_the_learned_potential_A": [[2.06, 1.19, 7.56], [0.0, 0.0, 9.13], [0.0, 2.37, 10.95], [2.06, 1.19, 12.65], [0.0, 0.0, 14.42], [-0.0, 2.37, 16.2], [2.06, 1.19, 17.9], [0.0, 0.0, 19.76], [-0.0, 2.37, 21.3], [2.06, 1.19, 24.43], [0.0, 0.0, 25.97], [-0.0, 2.37, 27.83], [2.06, 1.19, 29.53], [0.0, 0.0, 31.31], [-0.0, 2.37, 33.08], [2.04, 1.16, 34.65], [2.83, 5.45, 37.07], [-0.44, 0.82, 39.39], [0.0, 4.75, 7.56], [-2.05, 3.56, 9.13], [-2.05, 5.94, 10.95], [-0.0, 4.75, 12.65], [-2.06, 3.56, 14.42], [-2.06, 5.93, 16.2], [-0.0, 4.75, 17.9], [-2.06, 3.56, 19.76], [-2.06, 5.93, 21.3], [-0.0, 4.75, 24.43], [-2.06, 3.56, 25.97], [-2.06, 5.93, 27.83], [-0.0, 4.75, 29.53], [-2.06, 3.56, 31.31], [-2.06, 5.93, 33.08], [-0.03, 4.78, 34.68], [-0.51, 3.32, 37.88], [-1.96, 5.56, 38.19], [6.17, 1.19, 7.56], [4.11, 0.0, 9.13], [4.12, 2.37, 10.95], [6.17, 1.19, 12.65], [-0.0, 7.12, 14.42], [4.11, 2.37, 16.2], [6.17, 1.19, 17.9], [-0.0, 7.12, 19.76], [4.11, 2.37, 21.3], [6.17, 1.19, 24.43], [-0.0, 7.12, 25.97], [4.11, 2.37, 27.83], [6.17, 1.19, 29.53], [-0.0, 7.12, 31.31], [4.11, 2.37, 33.08], [6.14, 1.2, 34.75], [0.75, 6.68, 36.42], [3.75, 2.32, 39.35], [4.11, 4.75, 7.56], [2.06, 3.56, 9.13], [2.06, 5.94, 10.95], [4.11, 4.75, 12.65], [2.06, 3.56, 14.42], [2.06, 5.93, 16.2], [4.11, 4.75, 17.9], [2.06, 3.56, 19.76], [2.06, 5.93, 21.3], [4.11, 4.75, 24.43], [2.06, 3.56, 25.97], [2.06, 5.93, 27.83], [4.11, 4.75, 29.53], [2.06, 3.56, 31.31], [2.06, 5.93, 33.08], [4.07, 4.77, 34.71], [1.9, 3.17, 37.3], [1.75, 5.28, 40.22], [-0.06, 5.29, 52.88], [3.04, 7.08, 52.89], [3.03, 3.51, 52.88], [5.13, 5.29, 52.92], [0.44, 2.58, 52.92], [4.55, 0.88, 52.92], [6.11, 2.92, 51.86], [2.0, 0.54, 51.86], [4.1, 5.29, 50.25], [0.95, 3.47, 50.25], [0.95, 7.11, 50.25], [-1.2, 5.29, 50.32], [-0.51, 0.94, 50.32], [3.6, 2.52, 50.32], [2.0, 0.54, 48.95], [6.11, 2.92, 48.95], [-0.1, 5.29, 47.56], [3.05, 7.11, 47.56], [3.05, 3.47, 47.56], [-3.04, 5.29, 47.56], [0.41, 2.53, 47.56], [4.52, 0.92, 47.56], [6.11, 2.91, 46.2], [2.0, 0.54, 46.2], [4.12, 5.28, 44.81], [0.97, 3.47, 44.86], [0.97, 7.11, 44.87], [-1.19, 5.28, 44.88], [-0.5, 0.94, 44.81], [3.62, 2.51, 44.78], [2.01, 0.54, 43.41], [6.15, 2.9, 43.36], [-0.06, 5.3, 42.34], [3.09, 7.09, 42.12], [3.09, 3.46, 42.03], [-2.95, 5.27, 42.15], [0.42, 2.5, 42.18], [4.51, 0.95, 42.22], [-1.8, 3.36, 40.27], [2.18, 0.15, 40.47]], "relaxed_positions_A": [[2.06, 1.19, 7.56], [0.0, 0.0, 9.13], [0.0, 2.37, 10.95], [2.06, 1.19, 12.65], [0.0, 0.0, 14.42], [0.0, 2.37, 16.2], [2.06, 1.19, 17.9], [0.0, 0.0, 19.76], [0.0, 2.37, 21.3], [2.06, 1.19, 24.43], [0.0, 0.0, 25.97], [0.0, 2.37, 27.83], [2.06, 1.19, 29.53], [0.0, 0.0, 31.31], [0.0, 2.37, 33.08], [2.04, 1.2, 34.68], [2.83, 5.36, 37.07], [-0.41, 0.8, 39.44], [0.0, 4.75, 7.56], [-2.05, 3.56, 9.13], [-2.05, 5.94, 10.95], [0.0, 4.75, 12.65], [-2.06, 3.56, 14.42], [-2.06, 5.93, 16.2], [0.0, 4.75, 17.9], [-2.06, 3.56, 19.76], [-2.06, 5.93, 21.3], [0.0, 4.75, 24.43], [-2.06, 3.56, 25.97], [-2.06, 5.93, 27.83], [0.0, 4.75, 29.53], [-2.06, 3.56, 31.31], [-2.06, 5.93, 33.08], [-0.04, 4.77, 34.68], [-0.54, 3.3, 37.83], [-1.99, 5.49, 38.26], [6.17, 1.19, 7.56], [4.11, 0.0, 9.13], [4.12, 2.37, 10.95], [6.17, 1.19, 12.65], [0.0, 7.12, 14.42], [4.11, 2.37, 16.2], [6.17, 1.19, 17.9], [0.0, 7.12, 19.76], [4.11, 2.37, 21.3], [6.17, 1.19, 24.43], [0.0, 7.12, 25.97], [4.11, 2.37, 27.83], [6.17, 1.19, 29.53], [0.0, 7.12, 31.31], [4.11, 2.37, 33.08], [6.17, 1.19, 34.81], [0.8, 6.62, 36.42], [3.76, 2.26, 39.38], [4.11, 4.75, 7.56], [2.06, 3.56, 9.13], [2.06, 5.94, 10.95], [4.11, 4.75, 12.65], [2.06, 3.56, 14.42], [2.06, 5.93, 16.2], [4.11, 4.75, 17.9], [2.06, 3.56, 19.76], [2.06, 5.93, 21.3], [4.11, 4.75, 24.43], [2.06, 3.56, 25.97], [2.06, 5.93, 27.83], [4.11, 4.75, 29.53], [2.06, 3.56, 31.31], [2.06, 5.93, 33.08], [4.1, 4.73, 34.74], [1.9, 3.08, 37.31], [1.77, 5.24, 40.23], [-0.06, 5.26, 52.92], [3.04, 7.05, 52.92], [3.04, 3.48, 52.91], [5.14, 5.26, 52.95], [0.44, 2.55, 52.95], [4.56, 0.85, 52.95], [6.12, 2.89, 51.89], [2.01, 0.51, 51.89], [4.11, 5.26, 50.28], [0.96, 3.44, 50.28], [0.96, 7.08, 50.29], [-1.19, 5.26, 50.35], [-0.5, 0.91, 50.35], [3.61, 2.49, 50.35], [2.01, 0.51, 48.98], [6.12, 2.88, 48.98], [-0.09, 5.26, 47.59], [3.06, 7.08, 47.6], [3.06, 3.44, 47.6], [-3.03, 5.26, 47.59], [0.42, 2.5, 47.59], [4.53, 0.89, 47.6], [6.12, 2.88, 46.23], [2.01, 0.51, 46.23], [4.13, 5.25, 44.84], [1.0, 3.47, 44.88], [0.98, 7.07, 44.88], [-1.19, 5.25, 44.89], [-0.48, 0.93, 44.82], [3.62, 2.48, 44.81], [2.02, 0.51, 43.43], [6.15, 2.87, 43.4], [-0.09, 5.25, 42.33], [3.1, 7.04, 42.15], [3.12, 3.44, 42.08], [-2.95, 5.23, 42.16], [0.43, 2.46, 42.21], [4.51, 0.91, 42.25], [-1.82, 3.29, 40.31], [2.16, 0.13, 40.5]], "largest_force_eV_per_A": 0.032}, "notes_on_the_results": {"warnings": ["The Fermi level has reached r²SCAN's own valence band, whose carriers hold it back, so the barriers are less sure. The edges are read just behind the relaxed atoms.", "The joined cell has rearranged, moving an atom of As in Ge₂As₂Te₅ by 2.2 Å, and another search could end elsewhere.", "The crystals have begun to react or mix, and the values include that. These atoms have lost at least half of their shortest bonds to their own crystal, and are bonded to the other: 1 As of Ge₂As₂Te₅ (from Te to Zr) and 1 Te of Ge₂As₂Te₅ (from As to Zr)."]}, "run_times": ["structure search with the learned potential PET-MAD and D3 (112 atoms): 266 s on 16 vCPUs (AMD EPYC).", "r²SCAN+rVV10 potentials and edges of a bulk crystal in our DFT code (9 atoms): 10 s on 16 vCPUs (Intel Xeon).", "HSE06 band edges of a bulk crystal in our DFT code (9 atoms): 16 s on 16 vCPUs (Intel Xeon).", "r²SCAN+rVV10 relaxation of a slab in our DFT code, 8 runs (40 to 112 atoms): 56 to 1,567 s each on 16 vCPUs (AMD EPYC, Intel Xeon).", "r²SCAN+rVV10 single point of a slab in our DFT code, 3 runs (112 atoms): 348 to 504 s each on 60 vCPUs (AMD EPYC, Intel Xeon).", "r²SCAN+rVV10 single point of a slab in our DFT code, 4 runs (40 to 72 atoms): 66 to 156 s each on 16 vCPUs (AMD EPYC, Intel Xeon)."]}